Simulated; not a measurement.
{"material": "P-3m1 Bi₄GeTe₇(0001) on Fm-3m LiI(111)", "family": "junctions of semiconductors and insulators", "design": {"substrate": "LiI", "film": "Bi4GeTe7", "fit": 1}, "method": "Our DFT code. r²SCAN+rVV10 with PAW at 480 eV and a dipole correction, on two stoichiometric slabs that meet at one interface, in vacuum. A metal's slab is about 12 Å thick, and another's about 18 to 22 Å, or less in the densest crystals. The learned potential PET-MAD, with D3, thins the strained film, relaxes each slab's far face, and searches the placings of a few stored endings. It moves a magnetic metal, and some other magnets, only as a whole, and those thin as a usual metal does. For up to three pairs of endings, DFT then relaxes up to 6 Å on each side of the interface, with the rest of the film rigid, and the same atoms of each slab alone. The values are those of the pair with the highest work of separation less the cost of its two cuts, which is the potential's less what the bare slabs gain in DFT. Band edges are the unstrained bulk crystals' in HSE06, plus spin–orbit shifts from r²SCAN in VASP where an element is as heavy as Cu (in a magnet, only with Se, Br, Te or I). They are lined up by the atoms' potentials in each slab's middle, and followed to the interface along any field there. Where a metal's carriers enter r²SCAN's own bands, they are read just behind the relaxed atoms. The crystals were relaxed once beforehand in VASP's r²SCAN+rVV10, and PET-MAD ranked their faces.", "check_against_measurements": {"summary": "The valence offsets were compared with published measurements on 103 pairs, whatever face was measured, and the conduction offsets on 40, many of them derived from measured gaps. They were 0.91 and 0.93 eV off (root mean square). Half of the valence offsets were within 0.38 eV, but 19 missed by over 1 eV, and the worst by 3.9 eV. Sorted afterwards, those with a face that is said to be made neutral by a partly filled plane, or with a warning of a field, did no better than predicting no change, and those with a gap of over 6 eV were about 1.2 eV off. The work and the dipole are unchecked. About a fifth of the library was added after this comparison: most of its magnets, ordered alloys and semimetals, every crystal of over 24 atoms, and those with Pr, Nd or a noble gas.", "properties": {"valence offset": {"bar": "missed, with a mean error in a change of 0.92 eV, against a bar of 0.35 and 1.76 for predicting no change", "least_change_taken_as_resolved": "0.95 eV"}, "conduction offset": {"bar": "missed, with a mean error in a change of 0.70 eV, against a bar of 0.35 and 1.42 for predicting no change", "least_change_taken_as_resolved": "0.95 eV"}}}, "known_limit": "Our DFT code often warns that a k-mesh, which is shifted off Γ, lacks the crystal's symmetry. For 107 bulk crystals with that warning, the HSE06 gaps were within 0.1 eV of VASP's. Its effect on the slabs is untested.", "no_result": "The band edges of bulk Bi₄GeTe₇ couldn't be calculated, so no DFT was run on the interface. The electrons did not reach self-consistency.", "run_times": ["structure search with the learned potential PET-MAD and D3 (48 atoms): 88 s on 16 vCPUs (AMD EPYC).", "r²SCAN+rVV10 potentials and edges of a bulk crystal in our DFT code, 2 runs (2 to 12 atoms): 4 to 7 s each on 16 vCPUs (AMD EPYC).", "HSE06 band edges of a bulk crystal in our DFT code, 2 runs (2 to 12 atoms): 6 to 29 s each on 16 vCPUs (AMD EPYC)."]}